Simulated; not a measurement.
{"formula": "Sc6MoSb2", "space_group": "P-62m", "property": "plasma frequency and Fermi velocity", "method": {"name": "r²SCAN", "program": "The DFT code and BoltzTraP2 26.3.1", "known_error": "In our tests on 28 metals, its plasma frequencies missed the measured ones by 13% in the median and were mostly too high, most of all in the magnets Fe and FeSn, at 1.7 and 2.6 times the measured."}, "notes": ["BoltzTraP2 interpolated the bands from 228 irreducible k-points. The sums over the Fermi surface are at 300 K, without spin–orbit coupling. The plasma frequency is Drude's, unscreened. All electrons are taken to have one mean free path λ, which isn't calculated. Correlations that make electrons heavier are left out."], "values": {"plasma_frequency_eV": 1.12, "rms_fermi_velocity_1e5_m_per_s": 1.76, "resistivity_times_mean_free_path_1e-16_ohm_m2": 75.2, "lowest_plasma_frequency_eV": 0.87, "highest_plasma_frequency_eV": 1.23, "resistivity_times_mean_free_path_along_best_axis_1e-16_ohm_m2": 63.0, "resistivity_times_mean_free_path_along_worst_axis_1e-16_ohm_m2": 122}, "structure": {"cell": {"a": 7.618, "c": 4.084}, "sites": [["Sc", "3f", 0.398, 0, 0], ["Sc", "3g", 0.7629, 0, 0.5], ["Mo", "1a", 0, 0, 0], ["Sb", "2d", "1/3", "2/3", 0.5]], "relaxed_in": "r²SCAN", "starting_structure": "a guess, made by putting other elements into another crystal's structure, and relaxing or resizing it with learned potentials"}, "ground_state": {"method": "r²SCAN", "program": "dft", "energy_above_hull_meV_per_atom": 0, "magnetic_order": "none"}, "notes_on_the_results": {"notes": ["The plasma frequency is 1.23 eV in the ab plane and 0.87 along c, with a root mean square of 1.12. On their own k-mesh, these sums have 0.35 states per eV and atom at the Fermi level.", "The resistivity times λ is 63.0 × 10⁻¹⁶ Ω m² in the ab plane and 122 along c, with a harmonic mean of 75.2."]}, "run_times": {"this_property": ["r²SCAN single point with band energies (9 atoms, 250 k-points, bands at 49 k-points): 26 s on 4 vCPUs (AMD EPYC).", "r²SCAN single point with band energies, 4 runs (9 atoms, 250 k-points): from 13 s (bands at 108 k-points) to 21 s (bands at 320 k-points) on 16 vCPUs (AMD EPYC), summing to 71 s.", "BoltzTraP2, band interpolation and Boltzmann transport, 3 runs (9 atoms, 5 bands): from 4 s (49 irreducible k-points) to 5 s (228 irreducible k-points) on 4 vCPUs (AMD EPYC), summing to 13 s.", "Together these used 22 vCPU-minutes."]}}